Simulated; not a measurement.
{"formula": "K3LaGe2O7", "space_group": "P6_3/mmc", "property": "Bader charges", "method": {"name": "r²SCAN, with Bader's analysis of the density", "program": "our DFT code", "known_error": "In our tests on over 100 crystals, our DFT code's and VASP's mean charges of an element differed by 0.01 e in the median, and by about 0.3 e at most, in perchlorates, where our DFT code's match a calculation with all the electrons."}, "notes": ["A Bader charge is not an oxidation state: in a salt it's usually smaller, and in an alloy it also counts how the atoms share the space.", "Our own script averages the atoms' charges, and gives any maximum of the density on a bond between two like atoms of a non-metal or metalloid to those atoms.", "The remaining notes are on the crystal's structure and ground state.", "The gap in r²SCAN is typically 20 to 30% too narrow, by our tests."], "values": {"mean_charges_e": {"K": 0.87, "La": 2.2, "Ge": 2.45, "O": -1.39}, "mean_basin_volumes_Å3": {"K": 21.1, "La": 18.3, "Ge": 8.1, "O": 18.6}}, "structure": {"cell": {"a": 6.095, "c": 15.143}, "sites": [["K", "2b", 0, 0, 0.25], ["K", "4f", "1/3", "2/3", 0.5819], ["La", "2a", 0, 0, 0], ["Ge", "4f", "1/3", "2/3", 0.1337], ["O", "2c", "1/3", "2/3", 0.25], ["O", "12k", 0.1769, 0.3538, 0.0972]], "relaxed_in": "r²SCAN", "starting_structure": "a guess, made by putting other elements into another crystal's structure, and relaxing or resizing it with learned potentials"}, "ground_state": {"method": "r²SCAN", "program": "our DFT code", "energy_above_hull_meV_per_atom": 8, "magnetic_order": "none"}, "notes_on_the_results": {"notes": ["The basins leave out 7% of the cell, where the density is under 0.001 electrons per bohr³."]}, "run_times": {"this_property": ["Our DFT code, r²SCAN single point with Bader charges (26 atoms, 108 k-points): 50 s on 4 vCPUs (Intel Xeon)."]}}